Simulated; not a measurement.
{"reaction": "SiH2Cl2 + SiH3N(CH3)2 → SiHCl2N(CH3)2 + SiH4", "what": "Exchange of ligands in the gas: H on Si changes places with N(CH3)2 on the Si of SiH3N(CH3)2.", "about": "One reaction of two uncharged molecules in the gas. The first is a precursor for atomic layer or chemical vapour deposition, a fragment of one or the product of its earlier exchanges, and the other a co-reactant, etchant, by-product or radical that it may meet. Such reactions run where doses overlap, and are only analogues of those on a surface. The reaction was listed by rule, so the same pair may react faster in another way, and its molecules may never have been made. Each is taken as a monomer, though some, such as BH3 and many of Al's, dimerise. Formulas show which atoms are joined, and no multiple bonds.", "method": {"program": "PySCF 2.15.1, in Gaussian basis sets with density fitting. Elements beyond Kr have scalar-relativistic core potentials, and lighter ones no relativity.", "search": "The learned potential OrbMol-v2 searched each molecule's shapes, conformers and spins. It sought the path from random guesses with the bonds half made, and by drawing the free molecules together, and followed each saddle down on both sides. Isomers of one complex are taken to interconvert freely.", "structures": "The lowest few forms of each molecule and the lowest path's saddles were relaxed in ωB97X-D3(BJ), in def2-TZVP with def2-SVP on C and H. So were that path's intermediates, and the reactants' complex and the deepest one where the potential binds them by over 34 kJ/mol, in one whole spin. That functional also gave the harmonic vibrations (by finite differences), the dipoles, the Mayer bond orders and the Hirshfeld charges, whose free atoms are spherical, spin-restricted Hartree–Fock ones.", "energies": "Single points on those structures in def2-TZVPD, with no counterpoise correction. ωB97M-V is the main method, and each molecule has the spin that is lowest in it. Open shells are unrestricted, and so is a singlet saddle, pair's complex or molecule with a partly filled d shell, where ωB97X-D3(BJ) finds that lower. Those states were tested for stability only in that functional, from which the others start. The d⁰ molecules of Cr, Ru and Os were tested too, unless a doubt says otherwise, but are taken as open shells only where all four functionals prefer that by 8 kJ/mol or more, since exact exchange favours it. Other singlet molecules are restricted and untested. r²SCAN has no exact exchange, and usually puts barriers too low. Spin–orbit coupling is left out, but for the levels of free O, OH and halogen atoms, which are from separate first-order PBE0 runs in our DFT code.", "CCSD(T)": "On restricted Hartree–Fock orbitals with a frozen core, in def2-TZVPP, plus MP2's change on going to def2-QZVPP. It isn't extrapolated to a complete basis. Transition metals' outer s and p shells, and the d shells of Ga to Br and In to I, are correlated in these valence bases with no counterpoise correction, which overbinds their saddles and complexes (by up to 26 kJ/mol, or 39%, in a few tests in MP2).", "thermal_terms": "Ideal gases at 1 bar, of rigid rotors with unscaled harmonic vibrations, each in one conformer. The entropy of modes under about 100 cm⁻¹ is damped by Grimme's formula. All the methods share these terms.", "rates": "Transition-state theory from the free reactants over each saddle, with Eckart's tunnelling. That is in series with their meeting, as hard spheres 5 Å across, and with the products' parting, by detailed balance with such a meeting (or for a single product, with its falling apart at kT/h). They're forward rates, in the limit of high pressure, with any complex in a steady state. An error of 10 kJ/mol changes one eightfold at 300 °C. The shared entropies' error can be tenfold too, and isn't in the spread."}, "known_errors": ["Against measurements on small molecules, ωB97M-V missed three of our five marks. Its reaction enthalpies are off by 7 kJ/mol on average (8%) in 27 cases with no transition metal, which passed, and by 20 (24%) in 14 with one, which missed. Its 16 rates of abstraction are off threefold on average, which passed. Its 12 other rates are off twentyfold, and their changes between like cases by 106%, which missed. The worst are its only two of transition metals: Ti(NMe2)4 with NH3 is ten million times too slow, for no known reason, and Fe(CO)4 with H2, which changes spin, 20,000 times too fast. Its 20 activation energies are off by 7 kJ/mol (42%), which missed. In that order CCSD(T), which lacks that Ti case, is off by 6%, 16%, elevenfold, eightfold and 21%. Four more cases have no calculated rate. Nearly all the rates are of silanes and germanes, and none is of Mo, W, Ru, Rh or Ir, nor of an exchange between centres, a silylation, an addition to an oxo or a transfer of O.", "In 47 random cases with a rate, most of them small, a separate search from other random starts gave one over ten times higher in 1 (2%), by 300,000 times, and over ten times lower in 2.", "DFT refines only the potential's lowest saddle for a stage, unless that fails. "], "molecules": {"SiH2Cl2": {"spin": "singlet", "reacting_bonds": ["Si–H 1.47 Å, order 0.94"], "charges_e": ["Si +0.35"], "dipole_D": 1.23, "symmetry_number": 2}, "SiH3N(CH3)2": {"spin": "singlet", "reacting_bonds": ["Si–N 1.72 Å, order 1.11"], "charges_e": ["Si +0.34"], "dipole_D": 1.06, "symmetry_number": 1}, "SiHCl2N(CH3)2": {"spin": "singlet", "reacting_bonds": ["Si–N 1.69 Å, order 1.24"], "charges_e": ["Si +0.37"], "dipole_D": 2.58, "symmetry_number": 1}, "SiH4": {"spin": "singlet", "reacting_bonds": ["Si–H 1.48 Å, order 0.96"], "charges_e": ["Si +0.29"], "dipole_D": 0.0, "symmetry_number": 12}}, "reaction_enthalpy_at_298_K_kJ_mol": {"ωB97M-V": -33.7, "PW6B95-D3(BJ)": -32.9, "PBE0-D3(BJ)": -33.3, "r²SCAN-D4": -34.0, "CCSD(T)": -33.4, "range": "1.1 kJ/mol, 3% of their mean size", "signs": "agree"}, "of_which_zero_point_kJ_mol": -3.0, "reaction_entropy_at_298_K_J_mol_K": -19.6, "ωB97M-V_reaction_free_energy_at_1_bar_kJ_mol": {"100 °C": -26.0, "200 °C": -23.5, "300 °C": -21.0, "400 °C": -18.4}, "paths": [{"whole_spin": "singlet", "tries": 128, "path": "The lowest found. A lower one may exist.", "stages": [{"saddle_between": "the reactants' complex and the products' complex, by descents on the potential, whose saddle is like this one", "imaginary_mode_cm-1": "338i", "enthalpy_over_the_free_reactants_at_298_K_kJ_mol": {"ωB97M-V": 68.3, "PW6B95-D3(BJ)": 63.6, "PBE0-D3(BJ)": 57.6, "r²SCAN-D4": 61.5, "CCSD(T)": 72.7, "range": "15.1 kJ/mol, 23% of their mean size", "signs": "agree"}, "of_which_zero_point_kJ_mol": 7.7, "entropy_at_298_K_J_mol_K": -195.9, "parting": ["Si–H 1.78 Å, order 0.40", "Si–N 1.98 Å, order 0.59"], "forming": ["Si–N 1.82 Å, order 0.83", "Si–H 1.65 Å, order 0.54"], "other_bonds_between_the_two": ["Si–Si 2.80 Å, order 0.19"], "charge_on_the_first_reactants_atoms_e": -0.11, "structure_Å": "Cl 0.00 0.00 0.00; Si 1.73 0.68 0.85; H 2.91 0.94 0.01; H 2.34 -0.99 0.74; Cl 1.20 2.69 1.20; C 3.23 0.73 3.10; H 4.05 0.47 2.41; H 3.45 0.28 4.08; H 3.17 1.83 3.19; N 1.95 0.19 2.59; C 0.85 0.47 3.52; H 1.00 -0.14 4.43; H -0.11 0.18 3.06; H 0.82 1.53 3.78; Si 2.19 -1.73 2.20; H 2.56 -1.89 3.66; H 0.78 -2.17 2.06; H 3.12 -2.77 1.64"}]}], "rates": {"°C": [100, 200, 300, 400], "log10_rate_constant_cm3_per_molecule_and_s": {"ωB97M-V": [-26.2, -24.0, -22.5, -21.5], "PW6B95-D3(BJ)": [-25.5, -23.5, -22.1, -21.1], "PBE0-D3(BJ)": [-24.7, -22.8, -21.5, -20.6], "r²SCAN-D4": [-25.2, -23.2, -21.9, -20.9], "CCSD(T)": [-26.8, -24.5, -22.9, -21.8], "range": [2.1, 1.7, 1.4, 1.2]}, "ωB97M-V_log10_chance_per_collision": [-16.7, -14.6, -13.1, -12.1], "ωB97M-V_limited_at_300_°C_by": "a saddle", "ωB97M-V_tunnelling_factor_at_the_highest_saddle": [1.1, 1.0, 1.0, 1.0]}, "doubts": ["Some of these results are doubtful; see the notes after them."], "notes_on_the_results": {"doubts": ["On the potential the singlet saddle's descent towards the reactants stops in a strained form, about 41 kJ/mol over them. The way between the two wasn't sought, so the barrier may be higher."]}, "run_times": ["search over shapes, conformers and spins, with the learned potential OrbMol-v2, 4 runs (5 to 13 atoms): 13 to 41 s each on 4 vCPUs (AMD EPYC, Intel Xeon).", "ωB97X-D3(BJ) relaxations and vibrations, and single points in four functionals, in PySCF, 3 runs (5 to 13 atoms): 24 to 245 s each on 4 vCPUs (AMD EPYC).", "ωB97X-D3(BJ) relaxations and vibrations, and single points in four functionals, in PySCF (13 atoms): 330 s on 8 vCPUs (AMD EPYC).", "search for a reaction's path, with the learned potential OrbMol-v2, 2 runs (18 atoms): 231 to 268 s each on 16 vCPUs (Intel Xeon).", "ωB97X-D3(BJ) saddle search and vibrations, and single points in four functionals, in PySCF (18 atoms): 1,043 s on 8 vCPUs (AMD EPYC).", "CCSD(T) in a triple-zeta basis, and MP2 in that and a quadruple-zeta one, in PySCF (18 atoms): 3,098 s on 32 vCPUs (AMD EPYC).", "CCSD(T) in a triple-zeta basis, and MP2 in that and a quadruple-zeta one, in PySCF, 2 runs (5 atoms): 38 to 63 s each on 4 vCPUs (AMD EPYC).", "CCSD(T) in a triple-zeta basis, and MP2 in that and a quadruple-zeta one, in PySCF (13 atoms): 349 s on 8 vCPUs (AMD EPYC).", "CCSD(T) in a triple-zeta basis, and MP2 in that and a quadruple-zeta one, in PySCF (13 atoms): 869 s on 16 vCPUs (Intel Xeon)."]}